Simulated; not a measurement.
{"series": "Substitutional Cu at the 1/2⟨110⟩ 60° dislocation in fcc elements", "what_changes": "the host", "about": "These values are gathered from the members' own records, and the series may have further members that aren't given here. A pair of members is compared in the methods that have both. The methods disagree on it if two put it in opposite orders, each by more than any stated margin, and it's otherwise too close to tell if one is within that margin. Signs are counted likewise. A percentage is null where the mean size is within the margin. Agreement between methods doesn't show that they're right.", "quantities": [{"quantity": "the binding energy at the best place found, in eV (positive for attraction)", "methods_and_checks": ["Plane-wave PAW DFT, on periodic arrays of dislocations 1 to 4 nm apart. PBEsol relaxed the structures, or RPBE those of Fe, Co and Ni, and the other methods are single points. This kind of calculation narrowly missed its check against measurements. r²SCAN gave 9 of 13 bindings within a factor of 1.5 (median error 18%), while H in Al, N in Fe, O in Ta and Ag in Al were 36 to 70% too weak. Differences between like cases had 13 of 16 signs right, but a median error of 53%, where 50% was allowed. That covers only the hosts Al, Fe, Ni, Cu, Ag, Ta and W."], "members": [{"member": "Al", "PBEsol": 0.21, "r²SCAN": 0.21, "RPBE": 0.17}, {"member": "Rh"}, {"member": "Ir"}, {"member": "Pt", "PBEsol": 0.05, "r²SCAN": 0.01, "RPBE": 0.02}, {"member": "Au", "PBEsol": 0.11, "r²SCAN": 0.08, "RPBE": 0.07}]}]}